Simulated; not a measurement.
{"film": "amorphous In–Ga–Zn oxide (In:Ga:Zn = 10:1:1)", "defect": "an added N₂ molecule", "method": "Plane-wave PAW DFT in our DFT code, at the one k-point (¼, ¼, ¼) and at the film's own fixed lattice. r²SCAN found the structures, with the middle of a smooth cutoff at 330 eV in the searches and then at 540 eV. HSE06, DD-PBE0 and HISS are single points at those structures, at 510 eV. DD-PBE0 has 1/ε∞ = 0.25 of exact exchange, by the film's calculated ε∞, and HISS is a double range-separated hybrid. An even number of electrons was relaxed without spin, and then tested for a lower magnetic state in r²SCAN, but not in the hybrids. \"HSE06, relaxed\" is no single point, but has each structure converged again in HSE06. At each charge DFT relaxed starting structures about the site. Where a first round of those gave a form of the wanted sort, with an even number of electrons, a learned potential proposed more. The lowest form of that sort was taken, which needn't be the lowest in the cell. Where hops were searched, it then settled, step by step, into any lower minimum that it reaches with its charge kept, either over less than 0.2 eV or, if that minimum is no hop away, by a way no higher than its lowest hop. The film wasn't annealed about it. Only whole, neutral N₂ was searched. The first starts lay within about 3.5 Å of the chosen O, and were followed wherever they relaxed to. No dispersion correction was added, which would lower a molecule's energy in the film. Its turning and rattling are treated as harmonic vibrations, which is crude in a wide void. A hop moves the defect by over 1.5 Å, or changes which anions are bonded to each other. It keeps its charge all the way, and in r²SCAN has a barrier back of at least 0.15 eV. Ways on which the charge leaves for a band weren't aimed at, and don't count. A hop may only cross the void that it's in, and leaving that can take several times as much, so the lowest doesn't show how mobile it is. It starts beside its cell's widest void, so the barriers to leaving that are probably higher than those between narrower places. A hop's barrier is r²SCAN's highest saddle over the start, with no zero-point energy or correction for images. Where it has several, those within 0.1 eV of that one were tested too, and some lower ones, as where its prefactor is large. Its rate adds the waiting time over any of them that lengthens the wait by a quarter or more in some method. An untested one may still be the slowest. A rate is along that one way, and counts no time in any minimum but the start. A hop's end may fall further. A single hop may be undone, so these aren't the activation energies of diffusion. Rates are from harmonic transition-state theory with quantum modes and no thermal expansion, times Skodje and Truhlar's tunnelling factor for a parabolic barrier. A prefactor is one saddle's rate divided by exp(−barrier/kT), so it includes the zero-point energy, which the barrier leaves out. Every method's rate has r²SCAN's prefactor, in which any other mode within 15 cm⁻¹ of zero counts as 15. A hop is a site's lowest of its sort in r²SCAN, even where the defect would sooner ionise. A site has no value where none of that sort was converged, and may have none where its search suggests a lower one, so those that have one needn't be typical. Nor has it one in a method in which the hop is shallow, with a filled level at its start or a counted saddle over the conduction edge or within 0.3 eV of it. Of a site's hops that end with the same sort of bonds among anions, only the lowest counts, and none does where a lower way was left unjoined. Two sites that lead to one form and hop count once. Each quantity is over the sites that have it in all the methods shown, if there are at least four, and a method that lacks over a fifth of its sites isn't shown. Any groups are by the metals about the defect's anion at the start.", "film's_making": "The film is modelled by 7 cubic, periodic and stoichiometric cells of 177 atoms, with no surface and no hydrogen of their own. A learned potential cooled each from a melt, at 30 K/ps from 1,900 to 700 K, at no pressure. Most compositions were cooled more slowly, but those like this one then tend to crystallise. 1 more of this film's cells was dropped for beginning to crystallise. r²SCAN relaxed the cells to zero pressure, though a cube keeps a shear stress of about 1 GPa, and aged them: it put a vacancy (neutral, and +2) or a proton at each O, or a hydride beside each metal atom, relaxed, undid that and relaxed again, and kept any form that was over 0.04 eV lower with no O–O or metal–metal bond. A wider search can still find lower ones. A sputtered or ALD film isn't made so, and its structure may differ.", "known_errors": {"hops": "At 14 sites of seven such defects in two compositions, r²SCAN's search was repeated with about twice the starts and paths. Two, of F and Cl in an O's place, found lower starts and hadn't ended. Of the others' 14 lowest barriers, eight stayed within 0.05 eV, and six fell, by 3 to 23%, so a lower hop is often missed. Converged again in cells four times as large, in r²SCAN at the lower cutoff, 13 barriers moved by 0.06 eV (root mean square; 4% of their mean), and one of them by about 20%. Another, which moves 26 atoms, didn't converge there. At the same structures, 94 r²SCAN barriers, none of them O₂'s, differed in VASP by 0.05 eV (root mean square; 4% of their mean), and the oxide ion's by 9%. Against the RPA at the same structures, 131 barriers of F, Cl, N₂ and the oxide ion differed by 8% in r²SCAN, 4% in HSE06, 5% in DD-PBE0 and 14% in HISS (root mean squares, over their mean of 1.3 eV). These defects' prefactors weren't tested, and nor was the harmonic approximation."}, "lab_check": {"hops": "We know of no measured barrier or rate that is surely this defect's, so these values are unchecked."}, "density_g/cm³": 6.57, "sites": "7 in 7 cells, each an O that was chosen beside its cell's widest void", "sites_at_which_a_hop_was_found,_by_charge": {"0": 7}, "the barrier of the lowest hop found at charge 0 (N₂ moves to another place), in eV": {"sites": 7, "mean": {"r²SCAN": 1.37, "HSE06": 1.31, "DD-PBE0": 1.31, "HISS": 1.28}, "standard_deviation": {"r²SCAN": 0.64, "HSE06": 0.68, "DD-PBE0": 0.68, "HISS": 0.74}, "least": {"r²SCAN": 0.41, "HSE06": 0.38, "DD-PBE0": 0.38, "HISS": 0.36}, "most": {"r²SCAN": 2.31, "HSE06": 2.25, "DD-PBE0": 2.24, "HISS": 2.16}}, "log10 of the rate per second of the lowest hop found at charge 0 (N₂ moves to another place), at 100 °C": {"sites": 7, "mean": {"r²SCAN": -6.1, "HSE06": -5.2, "DD-PBE0": -5.3, "HISS": -4.9}, "standard_deviation": {"r²SCAN": 9.2, "HSE06": 9.7, "DD-PBE0": 9.7, "HISS": 10.3}}, "log10 of the rate per second of the lowest hop found at charge 0 (N₂ moves to another place), at 250 °C": {"sites": 7, "mean": {"r²SCAN": -0.7, "HSE06": -0.1, "DD-PBE0": -0.1, "HISS": 0.1}, "standard_deviation": {"r²SCAN": 6.7, "HSE06": 7.1, "DD-PBE0": 7.0, "HISS": 7.5}}, "log10 of the rate per second of the lowest hop found at charge 0 (N₂ moves to another place), at 400 °C": {"sites": 7, "mean": {"r²SCAN": 2.2, "HSE06": 2.7, "DD-PBE0": 2.7, "HISS": 2.9}, "standard_deviation": {"r²SCAN": 5.4, "HSE06": 5.6, "DD-PBE0": 5.6, "HISS": 5.9}}}